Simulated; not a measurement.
{"formula": "Na3Bi2Cl9", "space_group": "P321", "property": "band gap", "method": {"name": "HSE06, without phonons or spin–orbit coupling, but for the values that name the coupling", "program": "dft", "known_error": "In our tests on 56 compounds of Tl, Pb or Bi, HSE06 without spin–orbit coupling missed the measured gap by 0.5 eV on average, and was usually too wide."}, "notes": ["HSE06's band edges were sought on its k-mesh, at points where the ground state's bands lie at or near their edges, and where its own levels pointed to a narrower gap. So a place that symmetry doesn't fix is usually taken from those bands, and is only rough.", "The change that spin–orbit coupling makes to the gap is from HSE06 made self-consistent with it.", "In our tests on 16 gaps under 4 eV, HSE06 with the coupling was 0.2 eV narrower than measured on average, and it can be 1 eV narrower in an ionic crystal.", "Coordinates of k are in the reciprocal axes of the conventional cell."], "values": {"band_gap_eV": 4.18, "gap_type": "indirect", "valence_top_at": "Γ", "conduction_bottom_at": "near k = (0, 0, 0.39)", "least_direct_gap_eV": 4.33, "least_direct_gap_at": "near k = (0, 0, 0.17)", "band_gap_with_spin_orbit_eV": 2.98, "least_direct_gap_with_spin_orbit_eV": 3.09}, "structure": {"cell": {"a": 7.028, "c": 9.875}, "sites": [["Na", "1a", 0, 0, 0], ["Na", "2d", "1/3", "2/3", 0.4445], ["Bi", "2d", "1/3", "2/3", 0.825], ["Cl", "3e", 0.3666, 0, 0], ["Cl", "6g", 0.0441, 0.6896, 0.6716]], "relaxed_in": "r²SCAN+rVV10", "starting_structure": "a guess, made by putting other elements into another crystal's structure, and relaxing or resizing it with learned potentials"}, "ground_state": {"method": "r²SCAN+rVV10", "program": "dft", "energy_above_hull_meV_per_atom": 74, "band_gap_eV": 3.69, "band_gap_with_spin_orbit_eV": 2.53, "magnetic_order": "none"}, "notes_on_the_results": {"notes": ["At their nearest, the two edges' k-points lie 0.25 Å⁻¹ apart."]}, "run_times": {"this_property": ["HSE06 single point with band energies, 2 runs (14 atoms, 18 k-points): 43 s (bands at 2 k-points) and 60 s (bands at 4 k-points) on 16 vCPUs (Intel Xeon).", "HSE06+SOC single point with band energies (14 atoms, 18 k-points, bands at 2 k-points): 50 s on 32 vCPUs (AMD EPYC).", "Together these used 54 vCPU-minutes."]}}